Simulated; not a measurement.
{"property": "ideal tensile strength", "host": "Ru", "host_structure": "hcp", "load": "tension along [0 0 0 1]", "guest": "Sb on 1 of 16 Ru sites", "cell": "Ru15Sb", "series": ["The ideal strength of hcp Ru in tension along [0 0 0 1], with a guest on 1 of 16 Ru sites", "The ideal strength of hcp Ru in tension along [0 0 0 1], by its share of Sb on Ru sites"], "definition": "The crystal is stretched along [0 0 0 1], which is z, with its atoms and the other five stresses relaxed. The x axis is along [2 -1 -1 0]. The guests form an ordered, neutral superlattice, whether or not so much would dissolve. Its planes of guests can set the peak, so a random solution's strength may be quite different. The ideal strength is the first peak of the true stress against the engineering strain, along a path that keeps the cell's periodicity and the symmetry that the load leaves. It is an upper bound for a crystal with no defects, and real ones usually fail far below it.", "method": "r²SCAN, PBEsol and RPBE each relaxed the crystal and followed its own path, in VASP 6.6.1 (a patched build), in a cell of 16 atoms with 486 k-points and Methfessel–Paxton smearing of 0.2 eV. All values are from plane waves to 600 eV and the PAW datasets Ru_sv_GW and Sb_d_GW. Stresses were corrected for the basis's Pulay stress. An optimiser of ours relaxed whatever the load's symmetry leaves free, until what was left should change the stress by about 1% or 0.02 GPa, though a point, even the peak, can be some 6% high where the crystal is about to give way. The highest point was then nudged, within that symmetry, and relaxed again more tightly. A fall of under 2% or 0.12 GPa isn't counted as a peak. The peak is the highest calculated point, so its strain can be off by half a step, and its stress can be about 2% low. The runs had no spin. With no load, the cell was also relaxed from a shake, which found nothing over 0.015 eV lower. The pure host that it's compared with was followed in the same supercell, with only the symmetry of the guest's site, so that it too can give way by a soft phonon that those allow. The pure host's path, on its own usual k-mesh, was tested near its highest stress, and further back if it was unstable there. The test took the phonons by finite displacements (Phonopy), at the 18 wavevectors of a supercell of 36 atoms with 216 k-points, and long waves in every direction from the elastic constants under that stress. It misses instabilities at other wavevectors, and any that has healed by that strain. Wavevectors are in the conventional cell's reciprocal vectors. There is no spin–orbit coupling, zero-point motion or temperature.", "known_errors": "Values of this sort haven't been checked against measurements. In a sample of cases, a finer k-mesh with less smearing moved most peaks by under 1%, but several metals' by up to 7%. Where a curve pauses, the mesh can also decide whether that pause counts as the first peak, and so change the value severalfold. Single points in a second code, our DFT code, on the same structures gave most peak stresses within 2%, and all over 1 GPa within 6%. A metal's first slope is less certain than its peak. In tests of a metal with a guest, the finer mesh moved changes from the pure host of under 20% by up to 2 percentage points, so a smaller change means little.", "doubts": ["Some of these results are doubtful; see the notes after them."], "peak_stress_GPa": {"r2SCAN": 33.4, "PBEsol": 35.8, "RPBE": 29.6}, "agreement": "The methods span 6.2 GPa, or 19% of their mean size.", "strain_at_the_peak_percent": {"r2SCAN": 10.9, "PBEsol": 11.2, "RPBE": 11.1}, "how_the_path_ends": {"r2SCAN, PBEsol and RPBE": "The stress passes through a smooth peak."}, "earlier_instability": "Whether a distortion that the path forbids sets in earlier wasn't tested. In r²SCAN, in the pure host, the path becomes unstable at about 7.2% strain and 34.7 GPa, which is 65% of its highest stress of 53.2 in its own cell, by a soft phonon at q = (0, 0.333, 0). So the guest's cell may not reach its peak either.", "pure_host_peak_stress_on_the_same_k_points_GPa": {"r2SCAN": 45.5, "PBEsol": 47.7, "RPBE": 39.8}, "change_from_the_pure_host_percent": {"r2SCAN": -26.6, "PBEsol": -25.0, "RPBE": -25.6}, "agreement_on_the_change": "The methods agree on the sign. They span 1.6 percentage points, or 6% of their mean size.", "unstrained_crystal": {"space_group": "P-6m2 (187)", "conventional_cell_to_which_the_indices_refer_as_a_mean_over_the_supercell": {"r2SCAN": {"a_ang": 2.725, "c_ang": 4.314, "gamma": 120.0}, "PBEsol": {"a_ang": 2.712, "c_ang": 4.299, "gamma": 120.0}, "RPBE": {"a_ang": 2.757, "c_ang": 4.366, "gamma": 120.0}}, "volume_that_the_guest_adds_good_to_about_1_r2SCAN_ang3": 6.1, "structure_r2SCAN": {"cell_ang": [[5.45, 0.0, 0.0], [-2.725, 4.72, 0.0], [0.0, 0.0, 8.628]], "atoms_ang": ["Ru 1.386 0.773 3.304", "Ru 0.000 1.573 5.393", "Ru 1.386 0.773 7.481", "Ru -1.387 3.919 1.079", "Ru 0.000 3.174 3.304", "Ru -1.392 3.916 5.393", "Ru 0.000 3.174 7.481", "Ru 2.725 1.601 1.079", "Ru 4.064 0.773 3.304", "Ru 2.725 1.608 5.393", "Ru 4.064 0.773 7.481", "Ru 1.387 3.919 1.079", "Ru 2.725 3.147 3.254", "Ru 1.392 3.916 5.393", "Ru 2.725 3.147 7.531", "Sb 0.000 1.573 1.079"]}}, "path_r2SCAN": {"columns": ["strain_percent", "stress_GPa", "energy_meV_per_atom", "volume_change_percent", "strain_along_x_percent", "strain_along_y_percent", "the_Ru–Ru_bond_that_stretches_most_ang"], "rows": ["0.0 | 0.0 | 0.0 | 0.0 | 0.0 | 0.0 | 2.726", "1.0 | 4.82 | 2.0 | 0.5 | -0.2 | -0.2 | 2.746", "2.5 | 11.5 | 12.5 | 1.3 | -0.6 | -0.6 | 2.778", "5.0 | 21.2 | 47.5 | 2.8 | -1.0 | -1.0 | 2.837", "7.5 | 28.7 | 100.1 | 4.4 | -1.5 | -1.5 | 2.902", "8.8 | 31.3 | 131.4 | 5.2 | -1.7 | -1.7 | 2.943", "10.0 | 33.1 | 165.1 | 6.0 | -1.9 | -1.9 | 2.987", "10.9 | 33.4 | 190.5 | 6.5 | -2.0 | -2.0 | 3.019", "12.5 | 32.4 | 233.3 | 7.3 | -2.3 | -2.3 | 3.081"]}, "path_PBEsol_strain_percent_and_stress_GPa": "0.0 0.0; 1.0 4.96; 2.5 11.8; 5.0 21.8; 7.5 29.7; 10.0 34.7; 11.2 35.8; 12.5 35.4; 15.0 33.8", "path_RPBE_strain_percent_and_stress_GPa": "0.0 0.0; 1.0 4.22; 2.5 10.1; 5.0 18.6; 7.5 25.1; 8.8 27.4; 10.0 29.2; 11.1 29.6; 12.5 28.9; 15.0 27.6", "at_the_highest_stress_r2SCAN": {"space_group": "P-6m2 (187)", "stresses_xx_yy_zz_yz_xz_xy_GPa_tension_positive": [-0.05, -0.05, 33.4, 0.0, 0.0, 0.0], "bonds_in_the_cell_with_their_lengths_unstrained_and_here_ang": ["12 Ru–Ru: 2.73 to 3.02", "6 Ru–Sb: 2.74 to 3.03", "6 Ru–Ru: 2.63 to 2.88", "6 Ru–Ru: 2.67 to 2.79", "12 Ru–Ru: 2.62 to 2.68", "6 Ru–Ru: 2.63 to 2.69", "3 Ru–Ru: 2.68 to 2.65", "5 more sets", "6 Ru–Ru: 2.73 to 2.67", "6 Ru–Sb: 2.73 to 2.67", "3 Ru–Ru: 2.77 to 2.69"], "structure": {"cell_ang": [[5.339, 0.0, 0.0], [-2.67, 4.624, 0.0], [0.0, 0.0, 9.57]], "atoms_ang": ["Ru 1.355 0.759 3.796", "Ru 0.000 1.541 5.981", "Ru 1.355 0.759 8.167", "Ru -1.345 3.847 1.196", "Ru 0.000 3.106 3.796", "Ru -1.361 3.838 5.981", "Ru 0.000 3.106 8.167", "Ru 2.670 1.553 1.196", "Ru 3.984 0.759 3.796", "Ru 2.670 1.572 5.981", "Ru 3.984 0.759 8.167", "Ru 1.345 3.847 1.196", "Ru 2.670 3.083 3.535", "Ru 1.361 3.838 5.981", "Ru 2.670 3.083 8.428", "Sb 0.000 1.541 1.196"]}}, "notes_on_the_results": {"doubts": ["At the highest stress, r²SCAN has a state with moments of up to 0.61 μB that is 5.0 meV an atom lower. On the same structure its stress is about 31.2 GPa, against 33.4 without spin."]}, "run_times": ["r²SCAN relaxation of the crystal, in VASP, 2 runs (2 atoms): 38 to 491 s each on 16 vCPUs (AMD EPYC).", "r²SCAN relaxations of the crystal with its guest, in VASP (16 atoms): 5,175 s on 32 vCPUs (AMD EPYC).", "r²SCAN relaxations along the path, in VASP, 12 runs (16 atoms): 1,235 to 1,897 s each on 32 vCPUs (AMD EPYC, Intel Xeon).", "r²SCAN relaxations along the path, in VASP (2 atoms): 994 s on 16 vCPUs (AMD EPYC).", "r²SCAN phonons and stiffness of the unstrained crystal, in VASP (36 atoms): 9,406 s on 32 vCPUs (AMD EPYC).", "r²SCAN phonons and stiffness of the strained crystal, in VASP, 4 runs (36 atoms): 5,567 to 13,178 s each on 32 vCPUs (AMD EPYC, Intel Xeon).", "r²SCAN relaxation of the crystal, in VASP (16 atoms): 401 s on 32 vCPUs (Intel Xeon).", "r²SCAN single point at the peak, and a trial of moments, in VASP (16 atoms): 1,430 s on 32 vCPUs (AMD EPYC).", "PBEsol relaxation of the crystal, in VASP, 2 runs (16 atoms): 425 to 639 s each on 32 vCPUs (AMD EPYC, Intel Xeon).", "PBEsol relaxations along the path, in VASP, 8 runs (16 atoms): 1,251 to 2,858 s each on 32 vCPUs (AMD EPYC, Intel Xeon).", "RPBE relaxation of the crystal, in VASP, 2 runs (16 atoms): 313 to 676 s each on 32 vCPUs (AMD EPYC).", "RPBE relaxations along the path, in VASP, 10 runs (16 atoms): 752 to 2,189 s each on 32 vCPUs (AMD EPYC, Intel Xeon)."]}